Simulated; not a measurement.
{"reaction": "MoOF4 + SiH2Cl2 → MoOClF3 + SiH2ClF", "what": "Exchange of ligands in the gas: F on Mo changes places with Cl on the Si of SiH2Cl2.", "about": "One reaction of two uncharged molecules in the gas. The first is a precursor for atomic layer or chemical vapour deposition, a fragment of one or the product of its earlier exchanges, and the other a co-reactant, etchant, by-product or radical that it may meet. Such reactions run where doses overlap, and are only analogues of those on a surface. The reaction was listed by rule, so the same pair may react faster in another way, and its molecules may never have been made. Each is taken as a monomer, though some, such as BH3 and many of Al's, dimerise. Formulas show which atoms are joined, and no multiple bonds.", "method": {"program": "PySCF 2.15.1, in Gaussian basis sets with density fitting. Elements beyond Kr have scalar-relativistic core potentials, and lighter ones no relativity.", "search": "The learned potential OrbMol-v2 searched each molecule's shapes, conformers and spins. It sought the path from random guesses with the bonds half made, and by drawing the free molecules together, and followed each saddle down on both sides. Isomers of one complex are taken to interconvert freely.", "structures": "The lowest few forms of each molecule and the lowest path's saddles were relaxed in ωB97X-D3(BJ), in def2-TZVP with def2-SVP on C and H. So were that path's intermediates, and the reactants' complex and the deepest one where the potential binds them by over 34 kJ/mol, in one whole spin. That functional also gave the harmonic vibrations (by finite differences), the dipoles, the Mayer bond orders and the Hirshfeld charges, whose free atoms are spherical, spin-restricted Hartree–Fock ones.", "energies": "Single points on those structures in def2-TZVPD, with no counterpoise correction. ωB97M-V is the main method, and each molecule has the spin that is lowest in it. Open shells are unrestricted, and so is a singlet saddle, pair's complex or molecule with a partly filled d shell, where ωB97X-D3(BJ) finds that lower. Those states were tested for stability only in that functional, from which the others start. The d⁰ molecules of Cr, Ru and Os were tested too, unless a doubt says otherwise, but are taken as open shells only where all four functionals prefer that by 8 kJ/mol or more, since exact exchange favours it. Other singlet molecules are restricted and untested. r²SCAN has no exact exchange, and usually puts barriers too low. Spin–orbit coupling is left out, but for the levels of free O, OH and halogen atoms, which are from separate first-order PBE0 runs in our DFT code.", "CCSD(T)": "On restricted Hartree–Fock orbitals with a frozen core, in def2-TZVPP, plus MP2's change on going to def2-QZVPP. It isn't extrapolated to a complete basis. Transition metals' outer s and p shells, and the d shells of Ga to Br and In to I, are correlated in these valence bases with no counterpoise correction, which overbinds their saddles and complexes (by up to 26 kJ/mol, or 39%, in a few tests in MP2).", "thermal_terms": "Ideal gases at 1 bar, of rigid rotors with unscaled harmonic vibrations, each in one conformer. The entropy of modes under about 100 cm⁻¹ is damped by Grimme's formula. All the methods share these terms.", "rates": "Transition-state theory from the free reactants over each saddle, with Eckart's tunnelling. That is in series with their meeting, as hard spheres 5 Å across, and with the products' parting, by detailed balance with such a meeting (or for a single product, with its falling apart at kT/h). They're forward rates, in the limit of high pressure, with any complex in a steady state. An error of 10 kJ/mol changes one eightfold at 300 °C. The shared entropies' error can be tenfold too, and isn't in the spread."}, "known_errors": ["Against measurements on small molecules, ωB97M-V missed three of our five marks. Its reaction enthalpies are off by 7 kJ/mol on average (8%) in 27 cases with no transition metal, which passed, and by 20 (24%) in 14 with one, which missed. Its 16 rates of abstraction are off threefold on average, which passed. Its 12 other rates are off twentyfold, and their changes between like cases by 106%, which missed. The worst are its only two of transition metals: Ti(NMe2)4 with NH3 is ten million times too slow, for no known reason, and Fe(CO)4 with H2, which changes spin, 20,000 times too fast. Its 20 activation energies are off by 7 kJ/mol (42%), which missed. In that order CCSD(T), which lacks that Ti case, is off by 6%, 16%, elevenfold, eightfold and 21%. Four more cases have no calculated rate. Nearly all the rates are of silanes and germanes, and none is of Mo, W, Ru, Rh or Ir, nor of an exchange between centres, a silylation, an addition to an oxo or a transfer of O.", "In 47 random cases with a rate, most of them small, a separate search from other random starts gave one over ten times higher in 1 (2%), by 300,000 times, and over ten times lower in 2.", "DFT refines only the potential's lowest saddle for a stage, unless that fails. "], "molecules": {"MoOF4": {"spin": "singlet", "reacting_bonds": ["Mo–F 1.84 Å, order 0.90"], "charges_e": ["Mo +1.13"], "dipole_D": 0.24, "symmetry_number": 4}, "SiH2Cl2": {"spin": "singlet", "reacting_bonds": ["Si–Cl 2.04 Å, order 1.18"], "charges_e": ["Si +0.35"], "dipole_D": 1.23, "symmetry_number": 2}, "MoOClF3": {"spin": "singlet", "reacting_bonds": ["Mo–Cl 2.26 Å, order 1.08"], "charges_e": ["Mo +1.05"], "dipole_D": 0.51, "symmetry_number": 1}, "SiH2ClF": {"spin": "singlet", "reacting_bonds": ["Si–F 1.59 Å, order 1.11"], "charges_e": ["Si +0.44"], "dipole_D": 1.38, "symmetry_number": 1}}, "reaction_enthalpy_at_298_K_kJ_mol": {"ωB97M-V": -22.4, "PW6B95-D3(BJ)": -28.9, "PBE0-D3(BJ)": -23.8, "r²SCAN-D4": -24.6, "CCSD(T)": -32.5, "range": "10.1 kJ/mol, 38% of their mean size", "signs": "agree"}, "of_which_zero_point_kJ_mol": 0.5, "reaction_entropy_at_298_K_J_mol_K": 16.2, "ωB97M-V_reaction_free_energy_at_1_bar_kJ_mol": {"100 °C": -28.4, "200 °C": -30.0, "300 °C": -31.5, "400 °C": -33.0}, "paths": [{"whole_spin": "singlet", "tries": 240, "path": "The lowest found. A lower one may exist.", "stages": [{"saddle_between": "the reactants' complex and the products' complex, by descents in DFT", "imaginary_mode_cm-1": "162i", "enthalpy_over_the_free_reactants_at_298_K_kJ_mol": {"ωB97M-V": 47.3, "PW6B95-D3(BJ)": 44.7, "PBE0-D3(BJ)": 52.2, "r²SCAN-D4": 49.9, "CCSD(T)": 44.6, "range": "7.6 kJ/mol, 16% of their mean size", "signs": "agree"}, "of_which_zero_point_kJ_mol": 3.1, "entropy_at_298_K_J_mol_K": -166.7, "parting": ["Mo–F 2.21 Å, order 0.27", "Si–Cl 2.40 Å, order 0.53"], "forming": ["Mo–Cl 2.42 Å, order 0.75", "Si–F 1.78 Å, order 0.65"], "charge_on_the_first_reactants_atoms_e": 0.01, "structure_Å": "Mo 0.00 0.00 0.00; F 1.78 0.40 -0.19; F 0.16 -1.49 -1.03; F -1.81 0.06 -0.29; F -0.06 1.21 -1.85; O 0.01 -0.54 1.54; Cl -0.23 2.34 0.55; Si -0.50 2.93 -1.77; H -1.93 2.67 -2.01; H 0.47 3.16 -2.85; Cl -0.53 4.90 -1.06"}], "lowest_complexes_found": [{"what": "the products' complex", "enthalpy_over_the_free_reactants_at_298_K_kJ_mol": {"ωB97M-V": -53.7, "PW6B95-D3(BJ)": -58.8, "PBE0-D3(BJ)": -48.9, "r²SCAN-D4": -54.7, "range": "9.9 kJ/mol, 18% of their mean size", "signs": "agree"}, "entropy_at_298_K_J_mol_K": -142.4, "parting": ["Mo–F 2.52 Å, order 0.15", "Si–Cl 3.97 Å, order 0.00"], "forming": ["Mo–Cl 2.27 Å, order 1.10", "Si–F 1.63 Å, order 0.92"], "charge_on_the_first_reactants_atoms_e": -0.05}]}], "rates": {"°C": [100, 200, 300, 400], "log10_rate_constant_cm3_per_molecule_and_s": {"ωB97M-V": [-21.8, -20.2, -19.2, -18.4], "PW6B95-D3(BJ)": [-21.4, -20.0, -19.0, -18.2], "PBE0-D3(BJ)": [-22.5, -20.8, -19.6, -18.8], "r²SCAN-D4": [-22.2, -20.5, -19.4, -18.6], "CCSD(T)": [-21.4, -19.9, -18.9, -18.2], "range": [1.1, 0.9, 0.7, 0.6]}, "ωB97M-V_log10_chance_per_collision": [-12.2, -10.7, -9.7, -9.0], "ωB97M-V_limited_at_300_°C_by": "a saddle", "ωB97M-V_tunnelling_factor_at_the_highest_saddle": [1.0, 1.0, 1.0, 1.0]}, "run_times": ["search over shapes, conformers and spins, with the learned potential OrbMol-v2, 4 runs (5 to 6 atoms): 13 to 23 s each on 4 vCPUs (AMD EPYC, Intel Xeon).", "ωB97X-D3(BJ) relaxations and vibrations, and single points in four functionals, in PySCF, 2 runs (6 atoms): 175 to 208 s each on 8 vCPUs (AMD EPYC).", "ωB97X-D3(BJ) relaxations and vibrations, and single points in four functionals, in PySCF, 2 runs (5 atoms): 51 to 66 s each on 4 vCPUs (AMD EPYC).", "search for a reaction's path, with the learned potential OrbMol-v2, 2 runs (11 atoms): 312 to 435 s each on 16 vCPUs (AMD EPYC).", "ωB97X-D3(BJ) saddle search and vibrations, and single points in four functionals, in PySCF (11 atoms): 2,514 s on 16 vCPUs (AMD EPYC).", "ωB97X-D3(BJ) relaxation of a complex, its vibrations, and single points in four functionals, in PySCF (11 atoms): 745 s on 16 vCPUs (AMD EPYC).", "CCSD(T) in a triple-zeta basis, and MP2 in that and a quadruple-zeta one, in PySCF (11 atoms): 3,517 s on 32 vCPUs (AMD EPYC).", "CCSD(T) in a triple-zeta basis, and MP2 in that and a quadruple-zeta one, in PySCF, 2 runs (6 atoms): 485 to 752 s each on 8 vCPUs (AMD EPYC).", "CCSD(T) in a triple-zeta basis, and MP2 in that and a quadruple-zeta one, in PySCF, 2 runs (5 atoms): 50 to 63 s each on 4 vCPUs (AMD EPYC)."]}